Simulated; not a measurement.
{"series": "Wet etching by F⁻, with 3 further water molecules: SiF₃ bound to SiH₃ through a bridge", "what_changes": "the bridge", "about": "These values are gathered from the members' own records, and the series may have further members that aren't given here. A pair of members is compared in the methods that have both. The methods disagree on it if two put it in opposite orders, each by more than any stated margin, and it's otherwise too close to tell if one is within that margin. Signs are counted likewise. A percentage is null where the mean size is within the margin. Agreement between methods doesn't show that they're right.", "quantities": [{"quantity": "the free-energy barrier at 25 °C, in kJ/mol, as the largest rise from the separate reactants, their complex or an intermediate", "methods_and_checks": ["Each cluster is a free molecule, whose name gives the bond that breaks after a dash, or as atoms 1 and 2 of its SMILES, and one step's rate isn't a film's etch rate. The functionals' values are def2-TZVPD single points by PySCF 2.15.1, in SMD water unless another continuum is named, on B3LYP-D4's structures, which a learned potential proposed, and with B3LYP-D4's vibrations. Any CCSD(T) is Psi4 1.11's DLPNO, with MP2's correction to the basis limit and ωB97M-V's solvation. The separate reactants are the cluster alone, and the etchant with its waters, each at 1 mol/L but for water, which is pure. Every method's barrier is along the path whose top is the lowest found by ωB97M-V, though it may start from a minimum beside that path, and every method's highest free energy is on that same path, which needn't be the lowest by the other methods. These calculations missed their check against measurements. ωB97M-V's barriers are 13 kJ/mol (17%) off on average for molecules in water, and order 49 of 53 clearly different pairs rightly, but its differences are about as far off as the measured ones are large. Against films' etch rates it's 27 kJ/mol (30%) off for Si, Ge and their compounds, and 44 (54%) too low for metals' oxides. It orders only 24 of 35 clear pairs of films rightly, and wrongly makes nitride faster than silica in dilute HF, and Ge slower than Si in H₂O₂."], "members": [{"member": "SiF₃–OSiH₃", "note": "Associative.", "ωB97M-V": 39.6, "PBE0-D3(BJ)": 36.9, "r²SCAN-D4": 26.5, "LC-ωPBE-D3(BJ)": 34.5, "CCSD(T)": 56.2, "ωB97M-V in C-PCM": 42.7}, {"member": "SiF₃–NHSiH₃", "note": "Associative. Its record lists a doubt.", "ωB97M-V": 49.8, "PBE0-D3(BJ)": 45.1, "r²SCAN-D4": 34.0, "LC-ωPBE-D3(BJ)": 44.9, "CCSD(T)": 58.1, "ωB97M-V in C-PCM": 48.4}, {"member": "SiF₃–N(SiH₃)₂", "note": "Associative.", "ωB97M-V": 61.0, "PBE0-D3(BJ)": 55.0, "r²SCAN-D4": 42.3, "LC-ωPBE-D3(BJ)": 54.9, "CCSD(T)": 76.4, "ωB97M-V in C-PCM": 60.2}, {"member": "SiF₃–CH₂SiH₃", "note": "Associative.", "ωB97M-V": 122.8, "PBE0-D3(BJ)": 116.0, "r²SCAN-D4": 107.2, "LC-ωPBE-D3(BJ)": 121.6, "CCSD(T)": 131.0, "ωB97M-V in C-PCM": 120.0}], "agreement": {"margin": 4.0, "all methods": {"on_each_member's_sign": {"agree": 4, "disagree": 0}, "on_each_pair's_order": {"agree": 5, "disagree": 0, "too_close_to_tell": 1}}, "PBE0-D3(BJ) against ωB97M-V": {"on_each_member's_sign": {"agree": 4, "disagree": 0}, "on_each_pair's_order": {"agree": 6, "disagree": 0}, "mean_difference": -5.05, "mean_absolute_difference_as_percent_of_the_mean_size": 7.4, "mean_absolute_difference_in_changes_between_members_as_percent_of_their_mean_size": 5.2}, "r²SCAN-D4 against ωB97M-V": {"on_each_member's_sign": {"agree": 4, "disagree": 0}, "on_each_pair's_order": {"agree": 6, "disagree": 0}, "mean_difference": -15.8, "mean_absolute_difference_as_percent_of_the_mean_size": 23.1, "mean_absolute_difference_in_changes_between_members_as_percent_of_their_mean_size": 6.5}, "LC-ωPBE-D3(BJ) against ωB97M-V": {"on_each_member's_sign": {"agree": 4, "disagree": 0}, "on_each_pair's_order": {"agree": 6, "disagree": 0}, "mean_difference": -4.33, "mean_absolute_difference_as_percent_of_the_mean_size": 6.3, "mean_absolute_difference_in_changes_between_members_as_percent_of_their_mean_size": 5.7}, "CCSD(T) against ωB97M-V": {"on_each_member's_sign": {"agree": 4, "disagree": 0}, "on_each_pair's_order": {"agree": 5, "disagree": 0, "too_close_to_tell": 1}, "mean_difference": 12.1, "mean_absolute_difference_as_percent_of_the_mean_size": 17.8, "mean_absolute_difference_in_changes_between_members_as_percent_of_their_mean_size": 12.4}, "ωB97M-V in C-PCM against ωB97M-V": {"on_each_member's_sign": {"agree": 4, "disagree": 0}, "on_each_pair's_order": {"agree": 6, "disagree": 0}, "mean_difference": -0.475, "mean_absolute_difference_as_percent_of_the_mean_size": 3.0, "mean_absolute_difference_in_changes_between_members_as_percent_of_their_mean_size": 7.0}}}, {"quantity": "the path's highest free energy above the separate reactants at 25 °C, in kJ/mol", "methods_and_checks": ["Each cluster is a free molecule, whose name gives the bond that breaks after a dash, or as atoms 1 and 2 of its SMILES, and one step's rate isn't a film's etch rate. The functionals' values are def2-TZVPD single points by PySCF 2.15.1, in SMD water unless another continuum is named, on B3LYP-D4's structures, which a learned potential proposed, and with B3LYP-D4's vibrations. Any CCSD(T) is Psi4 1.11's DLPNO, with MP2's correction to the basis limit and ωB97M-V's solvation. The separate reactants are the cluster alone, and the etchant with its waters, each at 1 mol/L but for water, which is pure. Every method's barrier is along the path whose top is the lowest found by ωB97M-V, though it may start from a minimum beside that path, and every method's highest free energy is on that same path, which needn't be the lowest by the other methods. These calculations missed their check against measurements. ωB97M-V's barriers are 13 kJ/mol (17%) off on average for molecules in water, and order 49 of 53 clearly different pairs rightly, but its differences are about as far off as the measured ones are large. Against films' etch rates it's 27 kJ/mol (30%) off for Si, Ge and their compounds, and 44 (54%) too low for metals' oxides. It orders only 24 of 35 clear pairs of films rightly, and wrongly makes nitride faster than silica in dilute HF, and Ge slower than Si in H₂O₂."], "members": [{"member": "SiF₃–OSiH₃", "ωB97M-V": 27.0, "PBE0-D3(BJ)": 30.9, "r²SCAN-D4": 24.1, "LC-ωPBE-D3(BJ)": 31.2, "CCSD(T)": 30.1, "ωB97M-V in C-PCM": 32.9}, {"member": "SiF₃–NHSiH₃", "ωB97M-V": 21.0, "PBE0-D3(BJ)": 21.3, "r²SCAN-D4": 16.4, "LC-ωPBE-D3(BJ)": 23.7, "CCSD(T)": 29.3, "ωB97M-V in C-PCM": 23.9}, {"member": "SiF₃–N(SiH₃)₂", "ωB97M-V": 32.2, "PBE0-D3(BJ)": 36.4, "r²SCAN-D4": 29.6, "LC-ωPBE-D3(BJ)": 35.2, "CCSD(T)": 51.6, "ωB97M-V in C-PCM": 38.9}, {"member": "SiF₃–CH₂SiH₃", "ωB97M-V": 110.7, "PBE0-D3(BJ)": 112.6, "r²SCAN-D4": 95.3, "LC-ωPBE-D3(BJ)": 117.8, "CCSD(T)": 122.2, "ωB97M-V in C-PCM": 103.7}], "agreement": {"margin": 4.0, "all methods": {"on_each_member's_sign": {"agree": 4, "disagree": 0}, "on_each_pair's_order": {"agree": 4, "disagree": 0, "too_close_to_tell": 2}}, "PBE0-D3(BJ) against ωB97M-V": {"on_each_member's_sign": {"agree": 4, "disagree": 0}, "on_each_pair's_order": {"agree": 6, "disagree": 0}, "mean_difference": 2.57, "mean_absolute_difference_as_percent_of_the_mean_size": 5.4, "mean_absolute_difference_in_changes_between_members_as_percent_of_their_mean_size": 5.0}, "r²SCAN-D4 against ωB97M-V": {"on_each_member's_sign": {"agree": 4, "disagree": 0}, "on_each_pair's_order": {"agree": 6, "disagree": 0}, "mean_difference": -6.38, "mean_absolute_difference_as_percent_of_the_mean_size": 13.4, "mean_absolute_difference_in_changes_between_members_as_percent_of_their_mean_size": 14.6}, "LC-ωPBE-D3(BJ) against ωB97M-V": {"on_each_member's_sign": {"agree": 4, "disagree": 0}, "on_each_pair's_order": {"agree": 5, "disagree": 0, "too_close_to_tell": 1}, "mean_difference": 4.25, "mean_absolute_difference_as_percent_of_the_mean_size": 8.9, "mean_absolute_difference_in_changes_between_members_as_percent_of_their_mean_size": 5.2}, "CCSD(T) against ωB97M-V": {"on_each_member's_sign": {"agree": 4, "disagree": 0}, "on_each_pair's_order": {"agree": 5, "disagree": 0, "too_close_to_tell": 1}, "mean_difference": 10.6, "mean_absolute_difference_as_percent_of_the_mean_size": 22.2, "mean_absolute_difference_in_changes_between_members_as_percent_of_their_mean_size": 19.0}, "ωB97M-V in C-PCM against ωB97M-V": {"on_each_member's_sign": {"agree": 4, "disagree": 0}, "on_each_pair's_order": {"agree": 6, "disagree": 0}, "mean_difference": 2.12, "mean_absolute_difference_as_percent_of_the_mean_size": 11.8, "mean_absolute_difference_in_changes_between_members_as_percent_of_their_mean_size": 16.1}}}]}